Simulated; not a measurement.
{"title": "Electromigration barriers: the Ni adatom on NiSi(001)", "crystal": {"formula": "NiSi", "structure": "MnP type", "space group": "Pnma (62)"}, "face": "An ideal cut, bare and relaxed, with no search for a reconstruction or segregation. It has Si outermost. Of this plane's 4 ideal cuts it's the lowest in r²SCAN, at the exact composition. Those cuts are all between whole layers. A face with only part of its top layer wasn't among them, and can be lower.", "method": "Plane-wave PAW DFT, in a periodic supercell at 0 K, from structures that a learned potential proposed.", "no_result": "The clean face's cell of 78 atoms has an unstable vibration in r²SCAN, of 3.1i THz, so at 0 K it would distort, and its defects' energies aren't given. That is with 0.25 eV of smearing and k-points up to 0.26 Å⁻¹ apart. A slight instability can be an error of those or of the functional, and warmth can steady a real one.", "run_times": ["r²SCAN relaxation of the crystal, and its stresses in each functional, in the DFT code (8 atoms): 118 s on 16 vCPUs (AMD EPYC).", "r²SCAN relaxation of the clean face in the DFT code (13 atoms): 12 s on 16 vCPUs (AMD EPYC).", "r²SCAN relaxation (78 atoms): 25 s on 16 vCPUs (AMD EPYC).", "r²SCAN single point, with a search for lower electronic states, in the DFT code (78 atoms): 423 s on 16 vCPUs (AMD EPYC).", "PBEsol single point, with a search for lower electronic states, in the DFT code (78 atoms): 124 s on 16 vCPUs (AMD EPYC).", "RPBE single point, with a search for lower electronic states, in the DFT code (78 atoms): 165 s on 16 vCPUs (AMD EPYC).", "r²SCAN vibrations in the DFT code (78 atoms): 49 s on one H200."]}